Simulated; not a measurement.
{"formula": "BaSnSb", "space_group": "P4/nmm", "property": "orbital make-up of the electronic states", "method": {"name": "r²SCAN+rVV10, with Löwdin's projections of the states", "program": "our DFT code", "known_error": "In our tests on 61 crystals, our DFT code and VASP agreed within 0.05 eV on a centre and 1 point on a share nine times in ten, but another choice of orbitals often changes a share by 10 to 60% of itself, and typically moves a centre by 0.1 eV, or by 0.3 for an early metal's d and 0.7 for a metal's p."}, "notes": ["Our DFT code projects the states on free atoms' orbitals, made orthogonal by Löwdin's method, and our own script averages over energy, so counts and shares are approximate.", "A shell's centre is the mean energy of the middle 80% of its filled states, over all its element's atoms, and its marks are the means around their 10% and 90% points. Its count includes its share of the bonds, so a formally empty shell has one too.", "Energies are from the Fermi level, and states are counted down to −17 eV. A shell may have gaps between its marks, so its centre is a mean and needn't be a level. Weight in a distant band can pull a mark far out, and the centre too.", "Densities of states are of both spins, and are converged to about 5%, except beside narrow peaks and in dips. Those at the Fermi level are averaged over about 0.1 eV, so beside a steep edge they take in its tail.", "The rest of the states lies in shells that aren't named, such as most elements' outer s, or in no orbital, as between the atoms. Most metals' empty p shells aren't projected on, so their neighbours' counts and shares take in part of that weight.", "The empty d shell of Ba is projected on for the shares, and not for the counts.", "The d shell of Ba is wide enough to take in part of the neighbours' states, so its weight at the Fermi level can be too high.", "These states are calculated without spin–orbit coupling, which would split Ba 5p, Sb 5p and Sn 5p."], "values": {"filled_shells": {"Ba 5p": {"electrons_per_atom": 6.0, "centre_eV": -13.4, "lower_mark_eV": -13.6, "upper_mark_eV": -13.0}, "Sn 5s": {"electrons_per_atom": 1.7, "centre_eV": -6.92, "lower_mark_eV": -9.3, "upper_mark_eV": -3.7}, "Sn 5p": {"electrons_per_atom": 2.6, "centre_eV": -2.26, "lower_mark_eV": null, "upper_mark_eV": -0.7}, "Sb 5s": {"electrons_per_atom": 1.7, "centre_eV": -8.57, "lower_mark_eV": -9.8, "upper_mark_eV": -5.8}, "Sb 5p": {"electrons_per_atom": 4.3, "centre_eV": -1.58, "lower_mark_eV": -4.1, "upper_mark_eV": -0.5}}, "states_at_the_fermi_level_per_eV_per_atom": 0.43, "mean_states_per_eV_per_atom_in_ranges_from_the_fermi_level": {"−1.5 to 0 eV": 0.68, "−0.3 to 0 eV": 0.49, "0 to 0.3 eV": 0.4, "0 to 1.5 eV": 0.29}, "shares_at_the_fermi_level_percent": {"Sb 5p": 40, "Sn 5p": 35, "Ba 5d": 17, "Sn 5s": 4, "the rest": 3}, "states_at_the_fermi_level_per_eV_per_atom_of_its_element": {"Ba 5d": 0.22, "Sn 5s": 0.053, "Sn 5p": 0.46, "Sb 5s": 0.004, "Sb 5p": 0.52}}, "structure": {"origin_choice": 2, "cell": {"a": 4.872, "c": 9.696}, "sites": [["Ba", "2c", 0.25, 0.25, 0.1906], ["Sn", "2c", 0.25, 0.25, 0.5494], ["Sb", "2c", 0.25, 0.25, 0.8316]], "relaxed_in": "r²SCAN+rVV10", "starting_structure": "a guess, made by putting other elements into a structure that a learned potential had relaxed, and scaling its cell"}, "ground_state": {"method": "r²SCAN+rVV10", "program": "our DFT code", "energy_above_hull_meV_per_atom": 100, "magnetic_order": "none"}, "notes_on_the_results": {"notes": ["Part of Sn 5p lies far down, among the s bands, which pull its lower mark down to −6.8 eV, so that isn't given as a value.", "Within 1.5 eV of the Fermi level the density of states, per eV and atom and averaged over about 0.1 eV, is highest (1.84) at the lower end of that range. Within 1.5 eV of the Fermi level it is lowest (0.15) at +1.15 eV."]}, "run_times": {"this_property": ["Our DFT code, r²SCAN+rVV10 single point with density of states, 2 runs (6 atoms, 196 k-points, 1,372-point k-mesh for the density of states): 14 s each on 16 vCPUs (AMD EPYC).", "Of these, the runs added for the analysis of the shells (methods run: r²SCAN+rVV10) used 3.7 vCPU-minutes.", "Of these, the runs added for the analysis of the Fermi level (methods run: r²SCAN+rVV10) used 3.7 vCPU-minutes.", "A calculation may also rest on runs that weren't added for it."]}}